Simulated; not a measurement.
{"formula": "Ca2Cu3As4", "space_group": "Ibam", "property": "Bader charges", "method": {"name": "r²SCAN, with Bader's analysis of the density", "program": "our DFT code", "known_error": "In our tests on over 100 crystals, our DFT code's and VASP's mean charges of an element differed by 0.01 e in the median, and by about 0.3 e at most, in perchlorates, where our DFT code's match a calculation with all the electrons."}, "notes": ["A Bader charge is not an oxidation state: in a salt it's usually smaller, and in an alloy it also counts how the atoms share the space.", "Our own script averages the atoms' charges, and gives any maximum of the density on a bond between two like atoms of a non-metal or metalloid to those atoms.", "Electrons between the atoms, as in an electride, count as an atom's unless the density has a maximum there."], "values": {"mean_charges_e": {"Ca": 1.44, "Cu": 0.08, "As": -0.78}, "mean_basin_volumes_Å3": {"Ca": 13.6, "Cu": 14.3, "As": 24.7}}, "structure": {"cell": {"a": 5.778, "b": 11.519, "c": 10.154}, "sites": [["Ca", "8j", 0.2509, 0.1259, 0], ["Cu", "4a", 0, 0, 0.25], ["Cu", "8g", 0, 0.244, 0.25], ["As", "16k", 0.2374, 0.3796, 0.1234]], "relaxed_in": "r²SCAN", "starting_structure": "a guess, made by putting other elements into another crystal's structure, and relaxing or resizing it with learned potentials"}, "ground_state": {"method": "r²SCAN", "program": "our DFT code", "energy_above_hull_meV_per_atom": 0, "magnetic_order": "none"}, "run_times": {"this_property": ["Our DFT code, r²SCAN single point with Bader charges (18 atoms, 288 k-points): 22 s on 16 vCPUs (Intel Xeon)."]}}